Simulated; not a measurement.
{"formula": "Sr3SeO6", "space_group": "Cc", "property": "effective masses", "method": {"name": "r²SCAN without spin–orbit coupling or phonons, as the bare bands' conductivity masses, averaged over each edge's carriers at 300 K", "program": "The DFT code and BoltzTraP2 26.3.1", "known_error": "We have no test on bands as narrow as its holes', whose masses depend strongly on the functional, and whose real carriers often hop as small polarons, while in our tests the electrons' masses of 12 semiconductors were 8% off HSE06's."}, "notes": ["A carrier's mass is the harmonic mean over directions.", "The distance to the next band is the least at one k-point, among the states within 0.1 eV of the edge.", "A density-of-states mass gives the effective density of states at 300 K, and can lie under the conductivity mass where a band isn't parabolic.", "The remaining notes are on the crystal's structure and ground state.", "The gap in r²SCAN is typically 20 to 30% too narrow, by our tests."], "caution": "The crystal's structure or ground state is in some doubt; see the notes after the results.", "values": {"electron_mass_mₑ": 0.67, "electron_masses_by_direction_mₑ": {"at 3° from [101]": 0.61, "along b": 0.66, "at 3° from [10−1]": 0.74}, "electron_density_of_states_mass_mₑ": 0.63, "effective_density_of_conduction_states_at_300_K_per_cm3": 1.3e+19, "conduction_bottom_at": "Γ", "distance_to_the_next_conduction_band_eV": 0.46, "hole_mass_mₑ": 25, "hole_masses_by_direction_mₑ": {"along b": 20, "at 13° from [10−1]": 27, "at 13° from [101]": 31}, "hole_density_of_states_mass_mₑ": 8.5, "effective_density_of_valence_states_at_300_K_per_cm3": 6.2e+20, "valence_top_at": "Γ", "distance_to_the_next_valence_band_eV": 0.0}, "structure": {"cell": {"a": 9.879, "b": 17.402, "c": 9.89, "beta": 108.12}, "sites": [["Sr", "4a", 0, 0.0698, 0], ["Sr", "4a", 0.0479, 0.2434, 0.5323], ["Sr", "4a", 0.0541, 0.3933, 0.0281], ["Sr", "4a", 0.1051, 0.4314, 0.402], ["Sr", "4a", 0.1818, 0.0816, 0.3633], ["Sr", "4a", 0.1906, 0.2227, 0.9355], ["Sr", "4a", 0.2607, 0.0902, 0.7273], ["Sr", "4a", 0.2868, 0.4046, 0.7807], ["Sr", "4a", 0.2916, 0.2664, 0.2978], ["Se", "4a", 0.4002, 0.2534, 0.6451], ["Se", "4a", 0.4029, 0.416, 0.1432], ["Se", "4a", 0.4043, 0.0831, 0.1515], ["O", "4a", 0.0029, 0.1796, 0.2674], ["O", "4a", 0.0043, 0.2397, 0.0287], ["O", "4a", 0.0105, 0.3252, 0.2409], ["O", "4a", 0.0159, 0.087, 0.5285], ["O", "4a", 0.0265, 0.3445, 0.7601], ["O", "4a", 0.0289, 0.1447, 0.7691], ["O", "4a", 0.053, 0.4752, 0.6445], ["O", "4a", 0.2521, 0.1408, 0.1592], ["O", "4a", 0.2739, 0.0131, 0.0503], ["O", "4a", 0.2802, 0.2443, 0.7457], ["O", "4a", 0.2798, 0.4747, 0.012], ["O", "4a", 0.2824, 0.3312, 0.54], ["O", "4a", 0.2906, 0.1816, 0.5211], ["O", "4a", 0.2917, 0.4155, 0.2577], ["O", "4a", 0.3106, 0.3305, 0.0547], ["O", "4a", 0.4039, 0.0318, 0.3152], ["O", "4a", 0.404, 0.1324, 0.988], ["O", "4a", 0.4952, 0.4996, 0.2321]], "relaxed_in": "r²SCAN", "starting_structure": "a guess, made by putting other elements into another crystal's structure, and relaxing or resizing it with learned potentials"}, "ground_state": {"method": "r²SCAN", "program": "dft", "energy_above_hull_meV_per_atom": 0, "magnetic_order": "none"}, "notes_on_the_results": {"notes": ["The remaining notes are on the crystal's structure and ground state.", "Learned potentials relaxed some other structures of this formula and put them higher, and DFT didn't calculate them, so one may still be lower."]}, "run_times": {"this_property": ["r²SCAN single point with band energies, 5 runs (60 atoms, 18 k-points): from 28 s (bands at 27 k-points) to 4.8 min (bands at 320 k-points) on 16 vCPUs, summing to 13 min.", "BoltzTraP2, band interpolation and Boltzmann transport (60 atoms, 12 bands, 207 irreducible k-points): 4 s on 4 vCPUs (AMD EPYC).", "Together these used 3.5 vCPU-hours."]}}